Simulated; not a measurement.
{"material": "amorphous Si₉₁Al₉ oxynitride with 36% N", "family": "silicate, aluminate and oxynitride glasses", "design": {"Al": 9, "Mg": 0, "Sr": 0, "La": 0, "Y": 0, "Sc": 0, "Ta": 0, "Ti": 0, "nitrogen": 36}, "nominal_atomic_percent": {"Si": 34.25, "Al": 3.39, "O": 39.91, "N": 22.45}, "method": "One small cell of this glass, which a learned potential quenched from the melt. r²SCAN in the DFT code relaxed the atoms without spin, in a cell whose volume the potential had set, and HSE06 was run on the result. A gap lies between a cell's highest filled and lowest empty levels at Γ, so tail and defect states count. The formation energy is from the elements' crystals and O₂ and N₂ molecules, with no correction. The quench is many orders of magnitude faster than any real melt's, and the glass has no hydrogen or pores, so a deposited film may be denser or lighter. This composition may crystallise, unmix or lose nitrogen when it is really melted.", "check_against_measurements": "None of these values has been checked against measurements.", "atoms_in_the_cell": {"Al": 3, "N": 17, "O": 31, "Si": 26}, "shows_crystalline_order": false, "formation_energy_ev_per_atom": -2.172, "r2scan_gap_ev": 4.152, "hse06_gap_ev": 5.135, "relaxation": {"converged": true, "steps": 5, "energy_change_ev": -0.072, "largest_force_left_ev_per_angstrom": 0.04}, "structure_from_the_learned_potential": {"cubic_cell_side_angstrom": 9.929, "positions_angstrom": {"Al": [[1.889, 3.445, 4.106], [3.774, 8.794, 9.668], [5.06, 6.549, 5.376]], "N": [[1.247, 1.734, 4.589], [7.587, 2.848, 9.925], [4.605, 4.881, 1.504], [9.445, 1.118, 7.066], [8.765, 8.269, 4.363], [5.199, 7.856, 0.692], [8.805, 8.052, 7.206], [2.076, 5.324, 7.972], [1.843, 5.451, 1.014], [8.263, 2.102, 5.191], [2.597, 0.251, 0.329], [3.546, 7.133, 6.379], [8.073, 5.493, 8.384], [6.571, 0.426, 3.859], [9.239, 4.348, 0.928], [5.771, 2.773, 3.632], [0.824, 6.532, 5.744]], "O": [[5.018, 1.776, 0.14], [5.98, 7.864, 4.66], [0.244, 1.681, 0.789], [0.14, 6.831, 9.418], [3.237, 3.582, 2.925], [7.767, 7.917, 9.67], [0.312, 3.673, 6.337], [1.954, 8.783, 4.553], [4.689, 5.813, 8.909], [0.08, 9.532, 9.218], [3.486, 1.957, 8.103], [1.327, 8.776, 7.08], [2.913, 0.409, 6.209], [2.727, 3.007, 0.418], [6.84, 5.594, 0.703], [8.389, 2.183, 2.542], [5.86, 5.66, 6.639], [0.7, 4.289, 3.185], [3.697, 0.803, 3.793], [2.531, 4.378, 5.421], [4.504, 9.523, 8.212], [4.938, 5.407, 4.094], [7.297, 3.456, 7.078], [8.22, 5.799, 5.713], [5.19, 1.313, 6.011], [2.77, 7.362, 9.137], [6.855, 1.154, 7.997], [6.924, 0.243, 0.568], [7.561, 8.359, 2.28], [0.28, 9.2, 1.882], [9.7, 6.657, 2.347]], "Si": [[7.86, 4.593, 9.858], [6.749, 8.585, 0.761], [1.385, 4.963, 6.39], [5.145, 1.278, 4.353], [7.319, 5.071, 6.896], [1.574, 6.148, 9.4], [9.128, 7.166, 5.715], [7.378, 1.985, 3.755], [7.102, 8.747, 3.988], [2.367, 0.446, 4.707], [9.858, 9.443, 7.6], [0.01, 2.128, 5.712], [4.123, 0.78, 7.174], [5.299, 6.1, 0.496], [6.551, 1.536, 9.578], [2.002, 7.818, 5.919], [0.864, 0.18, 0.586], [9.278, 8.148, 2.698], [7.81, 1.91, 6.886], [3.414, 1.695, 9.719], [3.516, 6.329, 7.888], [0.37, 5.208, 1.928], [8.934, 2.663, 1.1], [3.034, 4.269, 1.346], [8.655, 7.091, 8.631], [4.868, 4.185, 3.121]]}}, "structure_relaxed_by_dft": {"cubic_cell_side_angstrom": 9.929, "positions_angstrom": {"Al": [[1.882, 3.435, 4.099], [3.792, 8.794, 9.664], [5.073, 6.562, 5.377]], "N": [[1.242, 1.739, 4.607], [7.573, 2.842, 0.005], [4.6, 4.881, 1.492], [9.423, 1.117, 7.062], [8.771, 8.262, 4.367], [5.225, 7.843, 0.662], [8.807, 8.051, 7.217], [2.087, 5.316, 7.959], [1.839, 5.446, 1.016], [8.247, 2.129, 5.201], [2.597, 0.25, 0.313], [3.553, 7.134, 6.378], [8.071, 5.498, 8.382], [6.577, 0.448, 3.859], [9.232, 4.34, 0.928], [5.754, 2.793, 3.648], [0.831, 6.524, 5.741]], "O": [[5.014, 1.76, 0.17], [5.997, 7.892, 4.693], [0.23, 1.671, 0.798], [0.166, 6.815, 9.395], [3.229, 3.595, 2.916], [7.833, 7.891, 9.732], [0.292, 3.685, 6.321], [1.995, 8.778, 4.549], [4.69, 5.785, 8.897], [0.102, 9.524, 9.206], [3.517, 1.978, 8.108], [1.317, 8.788, 7.05], [2.899, 0.429, 6.233], [2.714, 3.008, 0.413], [6.835, 5.572, 0.703], [8.372, 2.224, 2.551], [5.853, 5.634, 6.621], [0.69, 4.279, 3.179], [3.684, 0.825, 3.809], [2.537, 4.369, 5.409], [4.496, 9.518, 8.206], [4.924, 5.452, 4.065], [7.296, 3.458, 7.105], [8.215, 5.804, 5.721], [5.18, 1.306, 6.003], [2.789, 7.353, 9.132], [6.834, 1.149, 8.002], [6.93, 0.229, 0.549], [7.557, 8.376, 2.302], [0.273, 9.181, 1.869], [9.678, 6.637, 2.356]], "Si": [[7.862, 4.582, 9.847], [6.769, 8.572, 0.764], [1.387, 4.942, 6.377], [5.14, 1.288, 4.35], [7.319, 5.07, 6.895], [1.599, 6.141, 9.391], [9.135, 7.152, 5.724], [7.365, 2.019, 3.766], [7.107, 8.767, 4.006], [2.365, 0.454, 4.731], [9.861, 9.447, 7.592], [9.926, 2.134, 5.716], [4.123, 0.788, 7.176], [5.305, 6.083, 0.477], [6.537, 1.531, 9.58], [2.005, 7.81, 5.916], [0.865, 0.181, 0.582], [9.274, 8.132, 2.697], [7.79, 1.914, 6.897], [3.42, 1.703, 9.714], [3.523, 6.319, 7.874], [0.363, 5.2, 1.925], [8.917, 2.662, 1.101], [3.037, 4.267, 1.34], [8.669, 7.085, 8.631], [4.856, 4.206, 3.122]]}}, "run_times": ["a learned potential's quench at 7 K/ps in LAMMPS, 4 melts to a run, 4 runs (396 to 401 atoms): 4,879 to 5,026 s each on 4 vCPUs (AMD EPYC).", "a learned potential's quench of 6 small cells in LAMMPS (80 atoms): 250 s on 4 vCPUs (AMD EPYC).", "r²SCAN relaxation, 6 runs (77 to 82 atoms): 13 to 46 s each on 16 vCPUs (AMD EPYC, Intel Xeon).", "r²SCAN single point, 6 runs (77 to 82 atoms): 5 to 6 s each on 16 vCPUs (AMD EPYC).", "HSE06 single point, 6 runs (77 to 82 atoms): 10 to 42 s each on 16 vCPUs (AMD EPYC, Intel Xeon)."]}